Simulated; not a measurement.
{"capacitor": "A film of polar (Pca2₁) Hf₀.₅Zr₀.₅O₂ (001), 8 cation planes thick, at the polar bulk's lattice, between CoAl(110) electrodes, polarised upwards, with one O vacancy in the outermost layer at the bottom face", "model": "It's a periodic stack at 0 K, which starts as one domain with abrupt, coherent interfaces, though the search may move their outermost anions. One slab of the electrode joins the film's top to the next image's bottom, which shorts the capacitor. The cell's area is 79.2 Å², each plane has 6 of the film's cations, and the electrodes are strained onto it. The alloy is one ordered arrangement, with the same composition in every layer, so its gap can differ from a random alloy's. Unless a change is named, the film starts stoichiometric, with each face ending in half of a plane of O, one for each outermost cation. Polarisation is counted from the cubic fluorite's, with every O kept between its two planes of cations.", "method": "Plane-wave PAW DFT in VASP 6.6.1 at 520 eV, with 2 irreducible k-points, Gaussian smearing of 0.15 eV and no spin. For each face the learned potential PET-MAD proposed structures, from a basin-hopping search of the registry and the outermost atoms' places, at one orientation of the electrode. Where it found several low ones, they were ranked by three DFT steps each, in a film of 6 cation planes whose middle was held as in the bulk. The whole stack's atoms and its third cell vector were then relaxed in r²SCAN+rVV10, with PET-MAD proposing the steps. Every other method is a single point on that structure. In that relaxed stack PET-MAD tried 18 anions to take. After three DFT steps its best starts had 0.00 eV, 0.08 eV and 0.00 eV (from the unrelaxed site) over the one that was relaxed in r²SCAN+rVV10, as a neutral cell. The defect repeats every 79 Å² (1.3×10¹⁴ cm⁻²), with its nearest image 5.2 Å away. A defect can trade electrons with the electrodes, and a charged one is then a sheet of charge, which can cost more than a dilute one would. The O goes to O₂ at 0 K, with no zero-point energy or correction of the molecule's binding. Where atoms took each other's sites, the defect is given where it ended. The emptied site is carried with the cation planes beside it. The bands' shifts are those of the electrostatic potential at the cations. A barrier is the distance from the Fermi level to the film's band edge, extrapolated to its outermost cations along the straight line of the electrostatic potential at its middle's atoms, whose slope is the field. In a polar (001) fluorite that line is fitted with a tail from each face, which falls to 31% a plane, so its field is the one that the middle would have without the faces' distortions. r²SCAN+rVV10's edges are those of a crystal that repeats the film's middle, on a Γ-centred mesh and without spin–orbit coupling. A layer's offset is null where it lacks a fifth or more of the bulk's anions. The outermost layer has the O on both sides of the outermost cations.", "known_errors": "These energies have no measured values to be checked against. Faces of nearly the same energy can have very different barriers, and the search can miss a lower one. Between HfO₂, Hf₀.₅Zr₀.₅O₂ and ZrO₂ on one electrode, beyond the usual shift between those films, 30% of the barriers differed by over 0.25 eV (14% of their mean), and the worst by 2.5 eV, which can reverse the change on switching. So such a difference may come from the face that was found, and not from the film or electrode.", "numerical_checks": "The relaxation took 7 DFT points, and left a largest force of 0.056 eV/Å. A single point with spin ended with moments of up to 1.13 µB, on Co, and an energy 0.308 eV a cell lower.", "doubts": ["The electrode is strained by up to 6.9%.", "In the capacitor that it's compared with, spin moves r²SCAN+rVV10's barriers by up to 0.114 eV (2.5% of its gap), and the voltage across the film from 1.178 to 1.279 V (by 9%)."], "the_film's_bulk": {"lattice": "stress-free", "atoms_in_its_cell": 12, "that_cell's_r²SCAN+rVV10_edges_A": [5.245, 5.035, 5.057], "angles_deg": [90.0, 90.0, 90.0], "gaps_eV": {"r²SCAN+rVV10": 4.59, "PBEsol": 4.03, "LDA": 3.97, "RPBE": 4.14, "TASK": 5.33, "HSE06": 5.75}, "the_polar_phase's_r²SCAN+rVV10_polarisation_across_the_film_uC_per_cm2": 54.7, "its_PBEsol_optical_permittivity": 5.22}, "the_electrodes": {"crystal": "CsCl-type CoAl", "face": "CoAl(110)", "r²SCAN+rVV10_bulk_a_b_c_A": [2.817, 2.817, 2.817], "principal_strains_to_fit_the_film_percent": [-5.2, -6.9], "atomic_planes": 5, "atoms_in_its_first_plane": {"Al": 8, "Co": 8}}, "energy_to_make_it_eV": {"r²SCAN+rVV10": 4.17, "PBEsol": 3.87, "LDA": 4.28, "RPBE": 3.5, "the_methods_agree_in_sign": "yes", "PBEsol_on_a_finer_k-mesh": 3.87, "r²SCAN+rVV10_with_spin": 4.13}, "without_the_defect": {"outcome": "It stays polar, with 119% of the bulk's polarisation across its middle.", "r²SCAN+rVV10_barriers_at_the_bottom_and_top_eV": {"for_electrons": [1.27, 2.44], "for_holes": [3.37, 2.19]}, "r²SCAN+rVV10_upward_field_MV_per_cm": 6.7}, "r²SCAN+rVV10_surroundings": {"the_emptied_site": {"height_above_the_bottom_cation_plane_A": -1.24, "its_nearest_atoms_before_A": "Co 1.93; Al 1.94; Zr 2.08; Hf 2.27; Al 2.33; O 2.52; O 2.54; O 2.73", "and_after_A": "Co 1.60; Al 1.99; Zr 2.02; O 2.14; Hf 2.32; O 2.36; Al 2.53; Co 2.90"}, "electrons_that_the_electrode's_own_atoms_gain_at_the_bottom_and_top_by_Bader": [1.17, -0.02], "cation_planes_from_the_bottom": {"height_A": [0.0, 2.51, 5.04, 7.56, 10.08, 12.59, 15.08, 17.49], "cations'_offset_above_their_layer's_anions_A": [null, 0.32, 0.33, 0.33, 0.34, 0.35, 0.36, null], "that_offset_in_the_bulk_A": [0.29, 0.29, 0.29, 0.29, 0.29, 0.29, 0.29, 0.29], "states_at_the_Fermi_level_per_eV_and_cation": [0.053, 0.0027, 0.00016, 1.4e-05, 2.6e-05, 0.00037, 0.0038, 0.064], "cations'_mean_Bader_charge_e": [2.48, 2.67, 2.67, 2.67, 2.67, 2.67, 2.67, 2.38], "that_offset_without_the_defect_A": [null, 0.33, 0.34, 0.34, 0.35, 0.35, 0.37, null], "the_defect's_shift_of_the_bands_against_the_Fermi_level_eV": [0.15, 0.1, 0.1, 0.08, 0.06, 0.04, 0.02, 0.0]}}, "r²SCAN+rVV10_structure": {"formula": "O95Hf24Zr24Al40Co40", "cell_A": [[5.245, 0.0, 0.0], [0.005, 15.105, 0.0], [0.876, 3.525, 31.024]], "only_these_atoms_are_printed": "those within 4.5 Å of the defect", "the_emptied_site_x_y_z_A": [3.76, 8.59, -1.24], "atoms_x_y_z_A": "Co 3.55 11.09 -4.83; Co 3.59 7.30 -4.79; Al 2.25 9.19 -4.77; Co 0.91 7.30 -4.76; Al 4.87 9.19 -4.74; Al 2.29 7.32 -2.85; Al 4.85 11.10 -2.79; Co 0.93 5.49 -2.75; Co 0.92 9.27 -2.72; Co 3.61 5.49 -2.72; Co 3.56 9.20 -2.71; Al 2.27 11.06 -2.66; Al 4.90 7.36 -2.31; O 3.61 4.12 -1.30; O 0.63 8.33 -1.05; Hf 5.11 10.05 -0.06; Zr 2.43 7.71 0.00; Hf 5.08 5.05 0.04; O 3.41 11.07 0.60; O 0.78 11.74 0.64; O 3.38 6.06 0.69; O 0.79 6.64 0.81; O 4.04 8.67 1.10; O 1.41 9.14 1.18; Zr 2.83 10.10 2.48; Hf 0.19 7.74 2.50"}, "notes_on_the_results": {"doubts": ["At one face or both, the electrode's atoms moved by a median of up to 0.3 Å against the film, so the energy includes its sliding or rearranging."]}, "run_times": ["r²SCAN+rVV10 relaxation of the film's bulk crystal in VASP (12 atoms): 974 s on 32 vCPUs (AMD EPYC).", "r²SCAN+rVV10, PBEsol, LDA, RPBE, TASK band edges of the film's bulk crystal in VASP (12 atoms): 110 s on 32 vCPUs (AMD EPYC).", "HSE06 band edges of the film's bulk crystal in VASP (12 atoms): 2,856 s on 32 vCPUs (AMD EPYC).", "r²SCAN+rVV10 Berry phases and PBEsol optical permittivity of the film's bulk crystal in VASP (12 atoms): 1,084 s on 32 vCPUs (AMD EPYC).", "r²SCAN+rVV10 relaxation of an electrode's bulk crystal in VASP (2 atoms): 168 s on 16 vCPUs (AMD EPYC).", "r²SCAN+rVV10 relaxation and single points of a molecule in VASP (2 atoms): 313 s on 16 vCPUs (AMD EPYC).", "search for an interface's structure with the learned potential PET-MAD, 2 runs (152 atoms): 1,067 to 1,241 s each on 32 vCPUs (AMD EPYC).", "first relaxation of a capacitor with the learned potential PET-MAD, 8 runs (188 to 224 atoms): 20 to 85 s each on 8 vCPUs (AMD EPYC, Intel Xeon).", "r²SCAN+rVV10 relaxation of a capacitor in VASP, with steps from PET-MAD, 15 runs (188 to 224 atoms): 2,325 to 12,995 s each on 32 vCPUs (AMD EPYC, Intel Xeon).", "search for a defect's site with the learned potential PET-MAD, 2 runs (224 atoms): 90 to 111 s each on 32 vCPUs (AMD EPYC, Intel Xeon).", "r²SCAN+rVV10 single point of a capacitor in VASP, with Bader charges by critic2, 2 runs (223 to 224 atoms): 2,142 to 2,404 s each on 32 vCPUs (AMD EPYC, Intel Xeon).", "PBEsol, LDA, RPBE single points of a capacitor in VASP, 2 runs (223 to 224 atoms): 1,865 to 1,947 s each on 32 vCPUs (AMD EPYC, Intel Xeon).", "PBEsol single point of a capacitor in VASP, 2 runs (223 to 224 atoms): 1,585 to 2,371 s each on 32 vCPUs (AMD EPYC, Intel Xeon).", "r²SCAN+rVV10 single point of a capacitor with spin in VASP, 2 runs (223 to 224 atoms): 5,606 to 5,710 s each on 32 vCPUs (AMD EPYC).", "single points of a capacitor in VASP, with no result: 2,812 s on 32 vCPUs (AMD EPYC).", "r²SCAN+rVV10 band edges and Berry phase of a crystal that repeats the film's middle in VASP (12 atoms): 76 s on 32 vCPUs (AMD EPYC)."]}